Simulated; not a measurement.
{"material": "R-3m LiRhO₂(0001) on R-3m CaCN₂(01-12)", "family": "junctions of semiconductors and insulators", "design": {"substrate": "CaCN2", "film": "LiRhO2", "fit": 1}, "method": "One abrupt interface between two stoichiometric slabs in vacuum, at 0 K, with the film strained to the substrate. Indices are on the axes of each space group's standard setting. Each crystal was relaxed beforehand in r²SCAN+rVV10 in VASP. The learned potential PET-MAD ranked its faces and endings, and with D3 chose the arrangement, and but for magnetic metals and some other magnets set the film's thinning and inner displacements and each slab's far face, which DFT holds as they are. r²SCAN+rVV10 in our DFT code (PAW, 480 eV, dipole correction) relaxed up to 6 Å on each side of the interface, and the same atoms of each slab alone, for up to three pairs of endings. The values are those of the pair with the highest work of separation less the cost of its two cuts, which is the potential's less what the bare slabs gain in DFT. Band edges are those of the unstrained bulk crystals in HSE06, plus any spin–orbit shift from r²SCAN in VASP, lined up by the atoms' potentials in each slab's middle, and followed to the interface along any field there.", "check_against_measurements": {"summary": "The valence offsets were compared with published measurements on 103 pairs, whatever face was measured, and the conduction offsets on 40, many of them derived from measured gaps. They were 0.91 and 0.93 eV off (root mean square). Half of the valence offsets were within 0.38 eV, but 19 missed by over 1 eV, and the worst by 3.9 eV. Sorted afterwards, those with a face that is said to be made neutral by a partly filled plane, or with a warning of a field, did no better than predicting no change, and those with a gap of over 6 eV were about 1.2 eV off. The work and the dipole are unchecked. About a fifth of the library was added after this comparison: most of its magnets, ordered alloys and semimetals, every crystal of over 24 atoms, and those with Pr, Nd or a noble gas.", "properties": {"valence offset": {"bar": "missed, with a mean error in a change of 0.92 eV, against a bar of 0.35 and 1.76 for predicting no change", "least_change_taken_as_resolved": "0.95 eV"}, "conduction offset": {"bar": "missed, with a mean error in a change of 0.70 eV, against a bar of 0.35 and 1.42 for predicting no change", "least_change_taken_as_resolved": "0.95 eV"}}}, "known_limit": "Our DFT code often warns that a k-mesh, which is shifted off Γ, lacks the crystal's symmetry. For 107 bulk crystals with that warning, the HSE06 gaps were within 0.1 eV of VASP's. Its effect on the slabs is untested.", "warnings": ["Nothing tests how far the two crystals would react in time, or whether this interface could be grown. Other faces, endings or oxygen contents can give very different values."], "caution": "Some of these results are doubtful; see the notes after them.", "substrate": {"formula": "CaCN2", "space_group": "R-3m", "lattice_lengths_A": [3.667, 3.667, 14.834], "face": "(01-12)", "cells_in_the_ending": 1, "outer_planes_before_relaxing": "N, CaC at 0.5 Å, N at 1.0 Å, N at 2.9 Å", "on_the_relaxed_bare_face": "each element's outermost atom lies at a depth of 0.0 Å for N, 0.4 Å for C and 0.4 Å for Ca", "hse06_gap_eV": 4.85, "r2scan_rvv10_gap_without_spin_orbit_coupling_eV": 3.92, "spin_orbit_coupling_included": false, "bare_ionisation_energy_eV": 5.4, "bare_electron_affinity_eV": 0.55}, "film": {"formula": "LiRhO2", "space_group": "R-3m", "lattice_lengths_A": [3.034, 3.034, 13.973], "face": "(0001)", "cells_in_the_ending": 2, "outer_planes_before_relaxing": "Li, O₂ at 1.2 Å, Rh₂ at 2.3 Å", "on_the_relaxed_bare_face": "each element's outermost atom lies at a depth of 0.0 Å for Li, 0.8 Å for O and 1.9 Å for Rh", "note": "The lattice lengths are the unstrained crystal's, and the bare levels the strained film's.", "hse06_gap_eV": 3.38, "r2scan_rvv10_gap_without_spin_orbit_coupling_eV": 1.85, "spin_orbit_coupling_included": true, "bare_ionisation_energy_eV": 3.78, "bare_electron_affinity_eV": 0.4}, "fit": "10 cells of LiRhO₂(0001) on 4 of CaCN₂(01-12), with [10-10] along [01-1-1], in 78.9 Å² and 272 atoms; the film is strained by +2.4% and −3.3% in the plane and +0.6% along its normal", "values": {"valence_offset_eV": 0.21, "conduction_offset_eV": -1.26, "work_of_separation_J_per_m2": 0.99, "shortest_distance_across_A": 1.96, "interface_dipole_eV": -1.4, "alignment": "straddling (type I), with the lower conduction edge in LiRhO₂ and the higher valence edge in LiRhO₂"}, "standard_errors": {}, "definitions": {"valence_offset_eV": "The film's valence edge less the substrate's.", "conduction_offset_eV": "The film's conduction edge less the substrate's.", "work_of_separation_J_per_m2": "The energy to part the interface into two relaxed slabs, with the film still strained.", "shortest_distance_across_A": "The shortest distance between an atom of the substrate and one of the film.", "interface_dipole_eV": "How far joining raises the film's levels against the substrate's, from where a common vacuum level puts them."}, "search": ["the learned potential PET-MAD, with D3's dispersion, relaxed 32 placings, and has a work of separation of 1.13 J/m² for this one", "CaCN₂ ends, before relaxing and in one cell of its face, in N, CaC at 0.5 Å, N at 1.0 Å, N at 2.9 Å", "LiRhO₂(0001) is made neutral by a partly filled outer plane, and ends, before relaxing and in 2 cells of its face, in Li, O₂ at 1.2 Å, Rh₂ at 2.3 Å"], "other_endings": [], "bonding": "shortest distance across 1.96 Å (Li–N, the film's atom first); contacts within 1.17 times their covalent radii and 0.7 Å of both atoms' shortest: Li–N 5.1 per nm² at 1.96–2.08 Å, Li–C 5.1 per nm² at 2.25–2.36 Å, O–Ca 3.8 per nm² at 2.64–2.76 Å, Li–Ca 1.3 per nm² at 2.82 Å", "structure": {"cell_A": [[0.0, 5.379, 0.0], [-14.668, 0.0, 0.0], [0.0, 0.0, 51.2]], "symbols": "N Ca C N N Ca C N N Ca C N N Ca C N N Ca C N N Ca C N N Ca C N N Ca C N N Ca C N N Ca C N N Ca C N N Ca C N N Ca C N N Ca C N N Ca C N N Ca C N N Ca C N N Ca C N N Ca C N N Ca C N N Ca C N N Ca C N N Ca C N N Ca C N N Ca C N N Ca C N N Ca C N N Ca C N Li O O Rh Rh O O Li Li O O Rh Rh O O Li Li O O Rh Rh O O Li Li O O Rh Rh O O Li Li O O Rh Rh O O Li Li O O Rh Rh O O Li Li O O Rh Rh O O Li Li O O Rh Rh O O Li Li O O Rh Rh O O Li Li O O Rh Rh O O Li Li O O Rh Rh O O Li Li O O Rh Rh O O Li Li O O Rh Rh O O Li Li O O Rh Rh O O Li Li O O Rh Rh O O Li Li O O Rh Rh O O Li Li O O Rh Rh O O Li Li O O Rh Rh O O Li Li O O Rh Rh O O Li Li O O Rh Rh O O Li", "substrate_atoms": 112, "positions_from_the_learned_potential_A": [[-9.17, 1.68, 6.72], [-11.0, 3.15, 7.16], [-9.16, 0.52, 7.09], [-9.16, 4.72, 7.48], [-11.0, 2.97, 9.56], [-9.17, 4.52, 9.98], [-11.0, 1.83, 10.02], [-7.33, 0.7, 10.49], [-9.17, 4.2, 12.44], [-11.0, 0.38, 12.93], [-9.17, 3.07, 12.93], [-9.17, 1.94, 13.41], [-11.0, 0.07, 15.36], [-9.17, 1.63, 15.85], [-11.0, 4.32, 15.85], [-7.33, 3.19, 16.33], [-9.17, 1.32, 18.28], [-11.0, 2.88, 18.77], [-9.17, 0.19, 18.77], [-9.17, 4.44, 19.25], [-11.0, 2.6, 21.25], [-9.16, 4.19, 21.67], [-11.0, 1.47, 21.73], [-7.31, 0.34, 22.25], [-9.16, 3.9, 24.13], [-11.0, 0.02, 24.63], [-9.15, 2.72, 24.44], [-9.14, 1.55, 24.79], [-5.5, 1.68, 6.72], [-7.33, 3.15, 7.16], [-5.5, 0.52, 7.09], [-5.5, 4.72, 7.48], [-7.33, 2.97, 9.56], [-5.5, 4.52, 9.98], [-7.33, 1.83, 10.02], [-3.67, 0.7, 10.49], [-5.5, 4.2, 12.44], [-7.33, 0.38, 12.93], [-5.5, 3.07, 12.93], [-5.5, 1.94, 13.41], [-7.33, 0.07, 15.36], [-5.5, 1.63, 15.85], [-7.33, 4.32, 15.85], [-3.67, 3.19, 16.33], [-5.5, 1.32, 18.28], [-7.33, 2.88, 18.77], [-5.5, 0.19, 18.77], [-5.5, 4.44, 19.25], [-7.34, 2.58, 21.25], [-5.5, 4.16, 21.67], [-7.32, 1.46, 21.75], [-3.66, 0.32, 22.24], [-5.5, 3.85, 24.14], [-7.32, 5.36, 24.69], [-5.46, 2.69, 24.51], [-5.42, 1.55, 24.95], [-1.83, 1.68, 6.72], [-3.66, 3.15, 7.16], [-1.83, 0.52, 7.09], [-1.83, 4.72, 7.48], [-3.67, 2.97, 9.56], [-1.83, 4.52, 9.98], [-3.67, 1.83, 10.02], [-14.67, 0.7, 10.49], [-1.83, 4.2, 12.44], [-3.67, 0.38, 12.93], [-1.83, 3.07, 12.93], [-1.83, 1.94, 13.41], [-3.67, 0.07, 15.36], [-1.83, 1.63, 15.85], [-3.67, 4.32, 15.85], [-0.0, 3.19, 16.33], [-1.83, 1.32, 18.28], [-3.67, 2.88, 18.77], [-1.83, 0.19, 18.77], [-1.83, 4.44, 19.25], [-3.67, 2.57, 21.25], [-1.83, 4.16, 21.66], [-3.67, 1.45, 21.74], [-0.03, 0.34, 22.25], [-1.83, 3.85, 24.13], [-3.66, 5.33, 24.64], [-1.86, 2.69, 24.53], [-1.9, 1.55, 24.99], [-12.83, 1.68, 6.72], [-14.66, 3.15, 7.16], [-12.83, 0.52, 7.09], [-12.83, 4.72, 7.48], [-0.0, 2.97, 9.56], [-12.83, 4.52, 9.98], [-14.67, 1.83, 10.02], [-11.0, 0.7, 10.49], [-12.83, 4.2, 12.44], [0.0, 0.38, 12.93], [-12.83, 3.07, 12.93], [-12.83, 1.94, 13.41], [-14.67, 0.07, 15.36], [-12.83, 1.63, 15.85], [0.0, 4.32, 15.85], [-11.0, 3.19, 16.33], [-12.83, 1.32, 18.28], [0.0, 2.88, 18.77], [-12.83, 0.19, 18.77], [-12.83, 4.44, 19.25], [-14.67, 2.58, 21.25], [-12.84, 4.18, 21.67], [-0.01, 1.46, 21.75], [-11.0, 0.34, 22.21], [-12.84, 3.9, 24.13], [-0.01, 5.36, 24.67], [-12.86, 2.72, 24.45], [-12.88, 1.55, 24.82], [-7.97, 3.02, 44.48], [-9.44, 2.12, 43.7], [-7.98, 4.71, 43.63], [-7.98, 1.13, 42.61], [-9.44, 3.83, 42.53], [-9.44, 0.24, 41.5], [-7.98, 2.85, 41.46], [-9.44, 2.06, 40.24], [-7.97, 4.75, 40.23], [-7.97, 1.23, 39.0], [-9.44, 3.92, 39.0], [-9.44, 0.3, 37.91], [-7.97, 2.99, 37.91], [-7.97, 4.74, 36.82], [-9.44, 2.05, 36.82], [-7.97, 1.19, 35.57], [-9.44, 3.88, 35.57], [-9.44, 0.33, 34.32], [-7.97, 3.02, 34.32], [-7.97, 4.78, 33.23], [-9.44, 2.09, 33.23], [-9.44, 3.85, 32.13], [-7.97, 1.16, 32.13], [-9.44, 0.35, 30.9], [-7.98, 3.04, 30.88], [-7.98, 4.86, 29.65], [-9.44, 2.21, 29.69], [-9.44, 3.95, 28.55], [-7.98, 1.25, 28.6], [-7.95, 2.99, 27.47], [-9.46, 0.35, 27.53], [-9.41, 2.08, 26.63], [-10.91, 3.02, 44.48], [-12.38, 2.12, 43.7], [-10.91, 4.71, 43.63], [-10.91, 1.13, 42.61], [-12.38, 3.83, 42.53], [-12.38, 0.24, 41.5], [-10.91, 2.85, 41.46], [-12.37, 2.06, 40.24], [-10.9, 4.75, 40.23], [-10.91, 1.23, 39.0], [-12.37, 3.92, 39.0], [-12.37, 0.3, 37.91], [-10.91, 2.99, 37.91], [-10.91, 4.74, 36.82], [-12.37, 2.05, 36.82], [-10.91, 1.19, 35.57], [-12.37, 3.88, 35.57], [-12.37, 0.33, 34.32], [-10.91, 3.02, 34.32], [-10.91, 4.78, 33.23], [-12.37, 2.09, 33.23], [-12.37, 3.85, 32.13], [-10.91, 1.16, 32.13], [-12.39, 0.34, 30.9], [-10.91, 3.03, 30.88], [-10.91, 4.84, 29.66], [-12.39, 2.21, 29.69], [-12.38, 3.95, 28.55], [-10.91, 1.25, 28.61], [-10.91, 2.97, 27.48], [-12.36, 0.35, 27.52], [-12.43, 2.09, 26.63], [-13.84, 3.02, 44.48], [-0.64, 2.12, 43.7], [-13.84, 4.71, 43.63], [-13.84, 1.13, 42.61], [-0.64, 3.83, 42.53], [-0.64, 0.24, 41.5], [-13.84, 2.85, 41.46], [-0.64, 2.06, 40.24], [-13.84, 4.75, 40.23], [-13.84, 1.23, 39.0], [-0.64, 3.92, 39.0], [-0.64, 0.3, 37.91], [-13.84, 2.99, 37.91], [-13.84, 4.74, 36.82], [-0.64, 2.05, 36.82], [-13.84, 1.19, 35.57], [-0.64, 3.88, 35.57], [-0.64, 0.33, 34.32], [-13.84, 3.02, 34.32], [-13.84, 4.78, 33.23], [-0.64, 2.09, 33.23], [-0.64, 3.85, 32.13], [-13.84, 1.16, 32.13], [-0.65, 0.34, 30.89], [-13.84, 3.04, 30.88], [-13.84, 4.87, 29.66], [-0.65, 2.22, 29.67], [-0.65, 3.97, 28.55], [-13.84, 1.25, 28.59], [-13.87, 2.99, 27.48], [-0.62, 0.36, 27.47], [-0.74, 2.12, 26.58], [-2.11, 3.02, 44.48], [-3.58, 2.12, 43.7], [-2.11, 4.71, 43.63], [-2.11, 1.13, 42.61], [-3.58, 3.83, 42.53], [-3.58, 0.24, 41.5], [-2.11, 2.85, 41.46], [-3.57, 2.06, 40.24], [-2.1, 4.75, 40.23], [-2.11, 1.23, 39.0], [-3.57, 3.92, 39.0], [-3.57, 0.3, 37.91], [-2.11, 2.99, 37.91], [-2.11, 4.74, 36.82], [-3.57, 2.05, 36.82], [-2.11, 1.19, 35.57], [-3.57, 3.88, 35.57], [-3.57, 0.33, 34.32], [-2.11, 3.02, 34.32], [-2.11, 4.78, 33.23], [-3.57, 2.09, 33.23], [-3.57, 3.85, 32.13], [-2.11, 1.16, 32.13], [-3.58, 0.34, 30.89], [-2.11, 3.03, 30.88], [-2.1, 4.89, 29.66], [-3.57, 2.21, 29.66], [-3.58, 3.98, 28.56], [-2.11, 1.26, 28.57], [-2.13, 3.02, 27.5], [-3.58, 0.36, 27.46], [-3.55, 2.11, 26.5], [-5.04, 3.02, 44.48], [-6.51, 2.12, 43.7], [-5.04, 4.71, 43.63], [-5.04, 1.13, 42.61], [-6.51, 3.83, 42.53], [-6.51, 0.24, 41.5], [-5.04, 2.85, 41.46], [-6.51, 2.06, 40.24], [-5.04, 4.75, 40.23], [-5.04, 1.23, 39.0], [-6.51, 3.92, 39.0], [-6.51, 0.3, 37.91], [-5.04, 2.99, 37.91], [-5.04, 4.74, 36.82], [-6.51, 2.05, 36.82], [-5.04, 1.19, 35.57], [-6.51, 3.88, 35.57], [-6.51, 0.33, 34.32], [-5.04, 3.02, 34.32], [-5.04, 4.78, 33.23], [-6.51, 2.09, 33.23], [-6.51, 3.85, 32.13], [-5.04, 1.16, 32.13], [-6.5, 0.35, 30.89], [-5.05, 3.03, 30.88], [-5.05, 4.89, 29.65], [-6.5, 2.22, 29.67], [-6.51, 3.97, 28.55], [-5.04, 1.26, 28.57], [-5.01, 3.02, 27.49], [-6.54, 0.36, 27.48], [-6.42, 2.12, 26.6]], "relaxed_positions_A": [[-9.17, 1.68, 6.72], [-11.0, 3.15, 7.16], [-9.16, 0.52, 7.09], [-9.16, 4.72, 7.48], [-11.0, 2.97, 9.56], [-9.17, 4.52, 9.98], [-11.0, 1.83, 10.02], [-7.33, 0.7, 10.49], [-9.17, 4.2, 12.44], [-11.0, 0.38, 12.93], [-9.17, 3.07, 12.93], [-9.17, 1.94, 13.41], [-11.0, 0.07, 15.36], [-9.17, 1.63, 15.85], [-11.0, 4.32, 15.85], [-7.33, 3.19, 16.33], [-9.17, 1.32, 18.28], [-11.0, 2.88, 18.77], [-9.17, 0.19, 18.77], [-9.17, 4.44, 19.25], [-11.0, 2.59, 21.22], [-9.17, 4.19, 21.66], [-11.0, 1.46, 21.69], [-7.3, 0.32, 22.18], [-9.17, 3.92, 24.08], [-11.0, -0.01, 24.66], [-9.15, 2.72, 24.32], [-9.13, 1.54, 24.63], [-5.5, 1.68, 6.72], [-7.33, 3.15, 7.16], [-5.5, 0.52, 7.09], [-5.5, 4.72, 7.48], [-7.33, 2.97, 9.56], [-5.5, 4.52, 9.98], [-7.33, 1.83, 10.02], [-3.67, 0.7, 10.49], [-5.5, 4.2, 12.44], [-7.33, 0.38, 12.93], [-5.5, 3.07, 12.93], [-5.5, 1.94, 13.41], [-7.33, 0.07, 15.36], [-5.5, 1.63, 15.85], [-7.33, 4.32, 15.85], [-3.67, 3.19, 16.33], [-5.5, 1.32, 18.28], [-7.33, 2.88, 18.77], [-5.5, 0.19, 18.77], [-5.5, 4.44, 19.25], [-7.34, 2.58, 21.22], [-5.5, 4.16, 21.65], [-7.32, 1.45, 21.7], [-3.66, 0.3, 22.19], [-5.51, 3.86, 24.07], [-7.32, 5.34, 24.67], [-5.46, 2.67, 24.39], [-5.41, 1.52, 24.79], [-1.83, 1.68, 6.72], [-3.66, 3.15, 7.16], [-1.83, 0.52, 7.09], [-1.83, 4.72, 7.48], [-3.67, 2.97, 9.56], [-1.83, 4.52, 9.98], [-3.67, 1.83, 10.02], [-14.67, 0.7, 10.49], [-1.83, 4.2, 12.44], [-3.67, 0.38, 12.93], [-1.83, 3.07, 12.93], [-1.83, 1.94, 13.41], [-3.67, 0.07, 15.36], [-1.83, 1.63, 15.85], [-3.67, 4.32, 15.85], [0.0, 3.19, 16.33], [-1.83, 1.32, 18.28], [-3.67, 2.88, 18.77], [-1.83, 0.19, 18.77], [-1.83, 4.44, 19.25], [-3.67, 2.56, 21.22], [-1.83, 4.15, 21.65], [-3.66, 1.43, 21.7], [-0.03, 0.32, 22.19], [-1.82, 3.84, 24.07], [-3.67, 5.27, 24.66], [-1.87, 2.67, 24.41], [-1.9, 1.52, 24.82], [-12.83, 1.68, 6.72], [-14.66, 3.15, 7.16], [-12.83, 0.52, 7.09], [-12.83, 4.72, 7.48], [-0.0, 2.97, 9.56], [-12.83, 4.52, 9.98], [-14.67, 1.83, 10.02], [-11.0, 0.7, 10.49], [-12.83, 4.2, 12.44], [0.0, 0.38, 12.93], [-12.83, 3.07, 12.93], [-12.83, 1.94, 13.41], [-14.67, 0.07, 15.36], [-12.83, 1.63, 15.85], [0.0, 4.32, 15.85], [-11.0, 3.19, 16.33], [-12.83, 1.32, 18.28], [0.0, 2.88, 18.77], [-12.83, 0.19, 18.77], [-12.83, 4.44, 19.25], [-14.66, 2.57, 21.22], [-12.84, 4.19, 21.66], [-0.01, 1.44, 21.7], [-11.01, 0.33, 22.17], [-12.83, 3.91, 24.08], [-0.01, 5.33, 24.67], [-12.87, 2.71, 24.33], [-12.89, 1.53, 24.65], [-7.98, 3.05, 44.33], [-9.45, 2.14, 43.55], [-7.98, 4.74, 43.48], [-7.98, 1.15, 42.46], [-9.45, 3.86, 42.38], [-9.45, 0.27, 41.35], [-7.98, 2.88, 41.31], [-9.44, 2.09, 40.09], [-7.97, 4.78, 40.08], [-7.98, 1.26, 38.85], [-9.44, 3.95, 38.85], [-9.44, 0.32, 37.76], [-7.98, 3.01, 37.76], [-7.98, 4.77, 36.67], [-9.44, 2.08, 36.67], [-7.98, 1.22, 35.42], [-9.44, 3.91, 35.42], [-9.44, 0.36, 34.17], [-7.98, 3.05, 34.17], [-7.98, 4.81, 33.08], [-9.44, 2.12, 33.08], [-9.44, 3.87, 31.98], [-7.98, 1.18, 31.98], [-9.44, 0.36, 30.74], [-7.98, 3.05, 30.72], [-7.98, 4.89, 29.47], [-9.44, 2.24, 29.5], [-9.44, 3.98, 28.38], [-7.98, 1.27, 28.41], [-7.95, 3.02, 27.29], [-9.46, 0.36, 27.34], [-9.41, 2.12, 26.47], [-10.91, 3.05, 44.33], [-12.38, 2.14, 43.55], [-10.91, 4.74, 43.48], [-10.91, 1.15, 42.46], [-12.38, 3.86, 42.38], [-12.38, 0.27, 41.35], [-10.91, 2.88, 41.31], [-12.38, 2.09, 40.09], [-10.91, 4.78, 40.08], [-10.91, 1.26, 38.85], [-12.38, 3.95, 38.85], [-12.38, 0.32, 37.76], [-10.91, 3.01, 37.76], [-10.91, 4.77, 36.67], [-12.38, 2.08, 36.67], [-10.91, 1.22, 35.42], [-12.38, 3.91, 35.42], [-12.38, 0.36, 34.17], [-10.91, 3.05, 34.17], [-10.91, 4.81, 33.08], [-12.38, 2.12, 33.08], [-12.38, 3.87, 31.98], [-10.91, 1.18, 31.98], [-12.38, 0.36, 30.74], [-10.91, 3.05, 30.72], [-10.91, 4.88, 29.48], [-12.39, 2.24, 29.5], [-12.38, 3.98, 28.37], [-10.91, 1.27, 28.43], [-10.91, 3.0, 27.29], [-12.35, 0.36, 27.32], [-12.43, 2.13, 26.47], [-13.84, 3.05, 44.33], [-0.64, 2.14, 43.55], [-13.85, 4.74, 43.48], [-13.85, 1.15, 42.46], [-0.65, 3.86, 42.38], [-0.65, 0.27, 41.35], [-13.85, 2.88, 41.31], [-0.64, 2.09, 40.09], [-13.84, 4.78, 40.08], [-13.84, 1.26, 38.85], [-0.64, 3.95, 38.85], [-0.64, 0.32, 37.76], [-13.84, 3.01, 37.76], [-13.84, 4.77, 36.67], [-0.64, 2.08, 36.67], [-13.84, 1.22, 35.42], [-0.64, 3.91, 35.42], [-0.64, 0.36, 34.17], [-13.84, 3.05, 34.17], [-13.84, 4.81, 33.08], [-0.64, 2.12, 33.08], [-0.64, 3.87, 31.98], [-13.84, 1.18, 31.98], [-0.65, 0.36, 30.73], [-13.84, 3.04, 30.72], [-13.84, 4.9, 29.46], [-0.66, 2.24, 29.47], [-0.65, 4.0, 28.37], [-13.84, 1.28, 28.4], [-13.87, 3.03, 27.29], [-0.61, 0.37, 27.27], [-0.73, 2.17, 26.41], [-2.11, 3.05, 44.33], [-3.58, 2.14, 43.55], [-2.11, 4.74, 43.48], [-2.11, 1.15, 42.46], [-3.58, 3.86, 42.38], [-3.58, 0.27, 41.35], [-2.11, 2.88, 41.31], [-3.58, 2.09, 40.09], [-2.11, 4.78, 40.08], [-2.11, 1.26, 38.85], [-3.58, 3.95, 38.85], [-3.58, 0.32, 37.76], [-2.11, 3.01, 37.76], [-2.11, 4.77, 36.67], [-3.58, 2.08, 36.67], [-2.11, 1.22, 35.42], [-3.58, 3.91, 35.42], [-3.58, 0.36, 34.17], [-2.11, 3.05, 34.17], [-2.11, 4.81, 33.08], [-3.58, 2.12, 33.08], [-3.58, 3.87, 31.98], [-2.11, 1.18, 31.98], [-3.58, 0.36, 30.73], [-2.11, 3.04, 30.72], [-2.1, 4.93, 29.46], [-3.58, 2.24, 29.46], [-3.58, 4.0, 28.38], [-2.11, 1.29, 28.37], [-2.13, 3.06, 27.31], [-3.58, 0.38, 27.26], [-3.56, 2.16, 26.33], [-5.04, 3.05, 44.33], [-6.51, 2.14, 43.55], [-5.05, 4.74, 43.48], [-5.04, 1.15, 42.46], [-6.51, 3.86, 42.38], [-6.51, 0.27, 41.35], [-5.04, 2.88, 41.31], [-6.51, 2.09, 40.09], [-5.04, 4.78, 40.08], [-5.04, 1.26, 38.85], [-6.51, 3.95, 38.85], [-6.51, 0.32, 37.76], [-5.04, 3.01, 37.76], [-5.04, 4.77, 36.67], [-6.51, 2.08, 36.67], [-5.04, 1.22, 35.42], [-6.51, 3.91, 35.42], [-6.51, 0.36, 34.17], [-5.04, 3.05, 34.17], [-5.04, 4.81, 33.08], [-6.51, 2.12, 33.08], [-6.51, 3.87, 31.98], [-5.04, 1.18, 31.98], [-6.5, 0.36, 30.74], [-5.05, 3.04, 30.72], [-5.05, 4.93, 29.46], [-6.5, 2.24, 29.48], [-6.51, 3.99, 28.37], [-5.04, 1.29, 28.37], [-5.02, 3.05, 27.3], [-6.55, 0.37, 27.28], [-6.43, 2.16, 26.43]], "largest_force_eV_per_A": 0.08}, "notes_on_the_results": {"warnings": ["LiRhO₂'s bare levels, and so the dipole, are those of its partly filled plane, and may be far from a real surface's. So may the line-up, where the crystals hardly bond."]}, "run_times": ["structure search with the learned potential PET-MAD and D3 (272 atoms): 839 s on 16 vCPUs (AMD EPYC).", "r²SCAN+rVV10 potentials and edges of a bulk crystal in our DFT code, 2 runs (4 atoms): 5 to 7 s each on 16 vCPUs (AMD EPYC).", "HSE06 band edges of a bulk crystal in our DFT code, 2 runs (4 atoms): 5 to 8 s each on 16 vCPUs (AMD EPYC, Intel Xeon).", "r²SCAN+rVV10 relaxation of a slab in our DFT code, 3 runs (112 to 272 atoms): 136 to 3,117 s each on 16 vCPUs (AMD EPYC, Intel Xeon).", "r²SCAN+rVV10 single point of a slab in our DFT code, 3 runs (112 to 272 atoms): 78 to 324 s each on 16 vCPUs (Intel Xeon)."]}